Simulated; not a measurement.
{"material": "P6/mmm TaB₂(10-12) on Fm-3m BaTe(100)", "family": "metals on semiconductors and insulators", "design": {"substrate": "BaTe", "film": "TaB2", "fit": 1}, "method": "One abrupt interface between two stoichiometric slabs in vacuum, at 0 K, with the film strained to the substrate. Indices are on the axes of each space group's standard setting. Each crystal was relaxed beforehand in r²SCAN+rVV10 in VASP. The learned potential PET-MAD ranked its faces and endings, and with D3 chose the arrangement, and but for magnetic metals and some other magnets set the film's thinning and inner displacements and each slab's far face, which DFT holds as they are. r²SCAN+rVV10 in our DFT code (PAW, 480 eV, dipole correction) relaxed up to 6 Å on each side of the interface, and the same atoms of each slab alone, for up to three pairs of endings. The values are those of the pair with the highest work of separation less the cost of its two cuts, which is the potential's less what the bare slabs gain in DFT. Band edges are those of the unstrained bulk crystals in HSE06, plus any spin–orbit shift from r²SCAN in VASP, lined up by the atoms' potentials in each slab's middle, and followed to the interface along any field there.", "check_against_measurements": {"summary": "The barriers were compared with published measurements on 249 pairs, whatever face was measured and with a pair's two barriers related by its measured gap, and were 0.45 eV off for electrons and 0.53 for holes (root mean square), with the largest misses on wide gaps. Their differences between two substrates under one metal beat predicting none, though for electrons only narrowly without the gaps of over 5 eV, but those between two metals on one substrate didn't: they were 0.44 eV off against 0.38, though 70% of those measured at 0.2 eV or more had the right sign. The works were compared with those of 62 pairs, mostly from liquid drops on ceramics or glass and then raised by 28% (the median by which the solid metals' calculated surface energies exceed their liquids' measured surface tensions), and were 0.76 J/m² too high on average, most of all on nitrides, SiC and diamond, and their differences were worse than predicting none (1.04 against 0.54 J/m²). The dipole is unchecked. Where two metals' barriers were calculated to differ by 0.65 eV or more, the measured difference was typically a third of that, so a ranking of metals is the calculation's, and may not hold in real contacts. The 25 electron barriers that were calculated at 0.6 eV or less, with 1.5 eV or more for holes, were 0.5 eV too low on average. About a fifth of the library was added after this comparison: most of its magnets, ordered alloys and semimetals, every crystal of over 24 atoms, and those with Pr, Nd or a noble gas. Eleven electron barriers with those metals, seven of them Cr's, were then 0.77 eV off, or 0.43 without Cr on BN, which was 2.2 eV too low. Three more were stopped unfinished.", "properties": {"electron barrier": {"bar": "missed, with an error in a change of substrate of 0.63 eV, against a bar of 0.40 and 1.31 for predicting no change", "least_change_taken_as_resolved": "0.65 eV"}, "hole barrier": {"bar": "missed, with an error in a change of substrate of 0.80 eV, against a bar of 0.40 and 1.71 for predicting no change", "least_change_taken_as_resolved": "0.8 eV"}}, "failed": {"a barrier's change between two metals on one substrate": "an error of 0.44 eV, against a bar of 0.40 and 0.38 for predicting no change", "work of separation": "an error in a change of 1.04 J/m², against a bar of 0.45 and 0.54 for predicting no change"}}, "known_limit": "Against measurements of liquid metals on crystals with a gap, this method's works of separation did worse than predicting no change. They are those of ideal, clean faces, and can be many times the measured ones, above all on diamond, SiC and nitrides. Our DFT code often warns that a k-mesh, which is shifted off Γ, lacks the crystal's symmetry. For 107 bulk crystals with that warning, the HSE06 gaps were within 0.1 eV of VASP's. Its effect on the slabs is untested.", "warnings": ["Nothing tests how far the two crystals would react in time, or whether this interface could be grown. Other faces, endings or oxygen contents can give very different values."], "caution": "Some of these results are doubtful; see the notes after them.", "substrate": {"formula": "BaTe", "space_group": "Fm-3m", "lattice_lengths_A": [7.02, 7.02, 7.02], "face": "(100)", "cells_in_the_ending": 1, "outer_planes_before_relaxing": "BaTe, BaTe at 3.5 Å", "on_the_relaxed_bare_face": "each element's outermost atom lies at a depth of 0.0 Å for Te and 0.1 Å for Ba", "hse06_gap_eV": 2.04, "r2scan_rvv10_gap_without_spin_orbit_coupling_eV": 1.92, "spin_orbit_coupling_included": true, "bare_ionisation_energy_eV": 4.57, "bare_electron_affinity_eV": 2.53}, "film": {"formula": "TaB2", "space_group": "P6/mmm", "lattice_lengths_A": [3.082, 3.082, 3.31], "face": "(10-12)", "cells_in_the_ending": 1, "outer_planes_before_relaxing": "Ta, B at 0.5 Å, B at 0.9 Å, Ta at 1.4 Å", "on_the_relaxed_bare_face": "each element's outermost atom lies at a depth of 0.0 Å for Ta and 0.1 Å for B", "note": "The lattice lengths are the unstrained crystal's, and the bare levels the strained film's.", "bare_work_function_eV": 4.1}, "fit": "5 cells of TaB₂(10-12) on 4 of BaTe(100), with [4-2-2-3] along [001], in 98.6 Å² and 168 atoms; the film is strained by +1.9% and +0.0% in the plane and −0.4% along its normal", "values": {"electron_barrier_eV": 0.26, "hole_barrier_eV": 1.78, "work_of_separation_J_per_m2": 1.34, "shortest_distance_across_A": 2.82, "interface_dipole_eV": 1.3}, "standard_errors": {}, "definitions": {"electron_barrier_eV": "The substrate's conduction edge less the Fermi level.", "hole_barrier_eV": "The Fermi level less the substrate's valence edge.", "work_of_separation_J_per_m2": "The energy to part the interface into two relaxed slabs, with the film still strained.", "shortest_distance_across_A": "The shortest distance between an atom of the substrate and one of the film.", "interface_dipole_eV": "How far joining raises the film's levels against the substrate's, from where a common vacuum level puts them."}, "search": ["the learned potential PET-MAD, with D3's dispersion, relaxed 32 placings of 2 pairs of endings, and has a work of separation of 1.35 J/m² for this one", "BaTe ends, before relaxing and in one cell of its face, in BaTe, BaTe at 3.5 Å", "TaB₂ ends, before relaxing and in one cell of its face, in Ta, B at 0.5 Å, B at 0.9 Å, Ta at 1.4 Å"], "other_endings": ["in the same DFT with TaB₂ ending in B, B at 0.5 Å, Ta at 0.9 Å, B at 1.4 Å, which ranks 0.59 J/m² behind: electron barrier 0.59 eV, hole barrier 1.45 eV, dipole +1.86 eV and work of separation 0.76 J/m², with a bare work function of 4.99 eV for TaB₂ and B–Te nearest across (its joined cell's furthest atom, of Ba, moved 1.07 Å)"], "bonding": "shortest distance across 2.82 Å (Ta–Te, the film's atom first); contacts within 1.17 times their covalent radii and 0.7 Å of both atoms' shortest: Ta–Te 7.1 per nm² at 2.82–3.12 Å, B–Ba 6.1 per nm² at 2.97–3.42 Å, Ta–Ba 4.1 per nm² at 3.18–4.14 Å", "structure": {"cell_A": [[4.964, 4.964, 0.0], [-9.928, 9.928, 0.0], [0.0, 0.0, 44.8]], "symbols": "Ba Te Ba Te Ba Te Ba Te Ba Te Ba Te Ba Te Ba Te Ba Te Ba Te Ba Te Ba Te Ba Te Ba Te Ba Te Ba Te Ba Te Ba Te Ba Te Ba Te Ba Te Ba Te Ba Te Ba Te B B Ta B B Ta B B Ta B B Ta B B Ta B B Ta B B Ta B B Ta B B Ta B B Ta B B Ta B B Ta B B Ta B B Ta B B Ta B B Ta B B Ta B B Ta B B Ta B B Ta B B Ta B B Ta B B Ta B B Ta B B Ta B B Ta B B Ta B B Ta B B Ta B B Ta B B Ta B B Ta B B Ta B B Ta B B Ta B B Ta B B Ta B B Ta B B Ta B B Ta", "substrate_atoms": 48, "positions_from_the_learned_potential_A": [[-2.48, 7.45, 7.28], [-4.96, 4.97, 7.2], [-4.96, 4.97, 10.68], [-2.48, 7.45, 10.7], [-2.48, 7.45, 14.2], [0.0, 9.93, 14.2], [-4.96, 4.96, 17.71], [-2.48, 7.45, 17.71], [-2.52, 7.36, 21.2], [-0.07, 9.87, 21.32], [-0.36, 9.8, 24.93], [-2.81, 7.28, 24.8], [-7.44, 7.45, 7.28], [-4.96, 9.93, 7.2], [-4.96, 9.93, 10.68], [-7.44, 7.45, 10.7], [-7.45, 7.45, 14.2], [-4.96, 9.93, 14.2], [-4.96, 9.93, 17.71], [-2.48, 12.41, 17.71], [-2.6, 12.28, 21.16], [-5.09, 9.81, 21.18], [-5.49, 9.49, 24.58], [-3.05, 12.1, 24.54], [-7.44, 12.41, 7.28], [0.0, 0.0, 7.2], [-9.92, 9.93, 10.68], [2.49, 2.49, 10.7], [2.48, 2.48, 14.2], [0.0, 0.0, 14.2], [0.0, 0.0, 17.71], [2.48, 2.48, 17.71], [-7.34, 12.5, 21.07], [0.07, 0.09, 21.2], [0.52, 0.66, 24.53], [-6.65, 12.73, 25.51], [-2.48, 2.49, 7.28], [0.0, 4.97, 7.2], [0.01, 4.97, 10.68], [-2.48, 2.49, 10.7], [2.48, 7.45, 14.2], [-0.0, 4.96, 14.2], [0.0, 4.96, 17.71], [2.48, 7.45, 17.71], [-2.45, 2.57, 21.14], [0.14, 4.99, 21.41], [0.58, 5.23, 25.04], [-2.14, 2.95, 24.52], [-4.43, 5.14, 37.6], [-3.19, 3.9, 37.35], [-0.37, 8.15, 36.78], [-2.69, 7.38, 36.56], [-1.49, 6.12, 36.11], [-3.71, 5.38, 35.43], [-1.04, 9.58, 35.01], [0.21, 8.34, 34.54], [-2.05, 7.59, 34.11], [-3.3, 3.86, 33.61], [-2.08, 2.62, 33.16], [-0.37, 9.81, 32.71], [-2.63, 9.05, 32.25], [-1.42, 7.8, 31.78], [-2.69, 4.06, 31.3], [0.02, 8.28, 30.84], [1.24, 7.03, 30.39], [-2.0, 9.26, 29.92], [-3.26, 5.53, 29.46], [-3.02, 7.27, 29.03], [0.67, 8.52, 28.58], [-1.49, 7.78, 27.93], [-0.35, 6.5, 27.64], [-2.57, 5.83, 27.29], [-5.42, 8.12, 37.6], [-4.18, 6.88, 37.35], [-1.36, 11.13, 36.78], [-3.68, 10.36, 36.56], [-2.48, 9.1, 36.11], [-4.7, 8.36, 35.43], [-7.0, 7.59, 35.01], [-5.75, 6.36, 34.54], [-3.04, 10.57, 34.11], [-4.29, 6.84, 33.61], [-3.07, 5.6, 33.16], [-6.32, 7.82, 32.71], [-3.62, 12.03, 32.24], [-2.42, 10.78, 31.78], [-3.68, 7.05, 31.3], [-5.94, 6.3, 30.84], [-4.71, 5.05, 30.39], [-3.01, 12.24, 29.92], [-4.25, 8.52, 29.45], [-4.01, 10.26, 28.99], [-5.28, 6.52, 28.57], [-2.48, 10.75, 27.89], [-1.34, 9.48, 27.67], [-3.5, 8.74, 27.3], [-6.42, 11.1, 37.6], [-5.17, 9.86, 37.35], [-7.32, 9.14, 36.78], [-4.68, 13.33, 36.56], [-3.47, 12.08, 36.11], [-5.69, 11.34, 35.43], [-7.99, 10.57, 35.01], [-6.74, 9.34, 34.54], [-4.03, 13.55, 34.11], [-5.28, 9.82, 33.61], [-4.06, 8.57, 33.16], [-7.32, 10.8, 32.71], [-9.58, 10.04, 32.24], [-8.37, 8.8, 31.77], [-4.68, 10.03, 31.29], [-6.93, 9.28, 30.82], [-5.71, 8.03, 30.38], [-8.96, 10.24, 29.9], [-5.25, 11.48, 29.42], [-5.01, 13.19, 28.98], [-6.27, 9.48, 28.54], [-8.48, 8.75, 27.87], [-7.26, 7.5, 27.67], [-4.48, 11.71, 27.19], [2.52, 4.15, 37.6], [-6.17, 12.84, 37.35], [1.62, 2.19, 36.78], [-0.7, 1.42, 36.56], [-9.43, 10.09, 36.11], [3.24, 4.39, 35.43], [0.94, 3.62, 35.01], [2.19, 2.39, 34.54], [-0.06, 1.63, 34.11], [-6.28, 12.8, 33.61], [-5.05, 11.55, 33.16], [1.62, 3.85, 32.71], [-0.65, 3.09, 32.24], [0.56, 1.84, 31.77], [-5.67, 12.99, 31.29], [2.0, 2.31, 30.82], [-6.71, 11.0, 30.36], [-0.04, 3.3, 29.9], [3.67, 4.52, 29.47], [-1.06, 1.31, 29.03], [-7.29, 12.44, 28.49], [0.44, 1.79, 27.81], [-8.33, 10.44, 27.62], [4.32, 4.77, 27.34], [1.53, 7.13, 37.6], [2.77, 5.89, 37.35], [0.63, 5.17, 36.78], [-1.7, 4.4, 36.56], [-0.5, 3.14, 36.11], [2.25, 7.37, 35.43], [-0.05, 6.6, 35.01], [1.2, 5.36, 34.54], [-1.06, 4.61, 34.11], [2.66, 5.85, 33.61], [3.88, 4.6, 33.16], [0.63, 6.83, 32.71], [-1.64, 6.07, 32.24], [-0.43, 4.82, 31.77], [3.26, 6.05, 31.31], [1.01, 5.29, 30.84], [2.22, 4.04, 30.37], [-1.01, 6.27, 29.91], [-2.28, 2.55, 29.46], [-2.04, 4.28, 28.98], [1.64, 5.52, 28.57], [-0.56, 4.78, 27.86], [0.59, 3.51, 27.63], [-1.6, 2.74, 27.27]], "relaxed_positions_A": [[-2.48, 7.45, 7.28], [-4.96, 4.97, 7.2], [-4.96, 4.97, 10.68], [-2.48, 7.45, 10.7], [-2.48, 7.45, 14.2], [0.0, 9.93, 14.2], [-4.96, 4.96, 17.71], [-2.48, 7.45, 17.71], [-2.51, 7.36, 21.25], [-0.06, 9.87, 21.27], [-0.32, 9.78, 24.94], [-2.83, 7.3, 24.85], [-7.44, 7.45, 7.28], [-4.96, 9.93, 7.2], [-4.96, 9.93, 10.68], [-7.44, 7.45, 10.7], [-7.45, 7.45, 14.2], [-4.96, 9.93, 14.2], [-4.96, 9.93, 17.71], [-2.48, 12.41, 17.71], [-2.59, 12.28, 21.18], [-5.07, 9.82, 21.13], [-5.48, 9.54, 24.53], [-3.04, 12.09, 24.53], [-7.44, 12.41, 7.28], [0.0, 0.0, 7.2], [-9.92, 9.93, 10.68], [2.49, 2.49, 10.7], [2.48, 2.48, 14.2], [0.0, 0.0, 14.2], [0.0, 0.0, 17.71], [2.48, 2.48, 17.71], [-7.33, 12.51, 21.12], [0.09, 0.1, 21.16], [0.54, 0.73, 24.55], [-6.62, 12.79, 25.53], [-2.48, 2.49, 7.28], [0.0, 4.97, 7.2], [0.01, 4.97, 10.68], [-2.48, 2.49, 10.7], [2.48, 7.45, 14.2], [0.0, 4.96, 14.2], [0.0, 4.96, 17.71], [2.48, 7.45, 17.71], [-2.41, 2.58, 21.19], [0.14, 5.02, 21.31], [0.54, 5.24, 25.05], [-2.13, 2.92, 24.51], [-4.46, 5.12, 37.64], [-3.22, 3.88, 37.39], [-0.4, 8.13, 36.82], [-2.72, 7.36, 36.6], [-1.52, 6.1, 36.15], [-3.74, 5.36, 35.47], [-1.08, 9.56, 35.05], [0.17, 8.32, 34.59], [-2.08, 7.57, 34.15], [-3.33, 3.85, 33.66], [-2.11, 2.6, 33.2], [-0.4, 9.79, 32.75], [-2.66, 9.03, 32.28], [-1.44, 7.79, 31.82], [-2.71, 4.05, 31.35], [0.0, 8.27, 30.87], [1.22, 7.02, 30.42], [-2.02, 9.26, 29.98], [-3.28, 5.52, 29.48], [-3.04, 7.26, 29.04], [0.66, 8.5, 28.62], [-1.45, 7.79, 27.9], [-0.34, 6.5, 27.68], [-2.53, 5.84, 27.34], [-5.46, 8.1, 37.64], [-4.21, 6.86, 37.39], [-1.39, 11.11, 36.82], [-3.72, 10.34, 36.6], [-2.51, 9.08, 36.15], [-4.73, 8.34, 35.47], [-7.03, 7.58, 35.05], [-5.78, 6.34, 34.59], [-3.08, 10.55, 34.15], [-4.32, 6.82, 33.66], [-3.1, 5.58, 33.2], [-6.36, 7.8, 32.75], [-3.65, 12.01, 32.27], [-2.44, 10.77, 31.82], [-3.71, 7.03, 31.35], [-5.96, 6.29, 30.87], [-4.73, 5.04, 30.42], [-3.03, 12.23, 29.98], [-4.27, 8.51, 29.48], [-4.03, 10.25, 29.01], [-5.3, 6.52, 28.63], [-2.45, 10.76, 27.84], [-1.34, 9.48, 27.71], [-3.47, 8.73, 27.33], [-6.45, 11.08, 37.64], [-5.21, 9.84, 37.39], [-7.35, 9.12, 36.82], [-4.71, 13.31, 36.6], [-3.51, 12.06, 36.15], [-5.73, 11.32, 35.47], [-8.03, 10.55, 35.05], [-6.78, 9.32, 34.59], [-4.07, 13.53, 34.15], [-5.32, 9.8, 33.66], [-4.1, 8.56, 33.2], [-7.35, 10.78, 32.75], [-9.61, 10.02, 32.27], [-8.39, 8.79, 31.81], [-4.7, 10.01, 31.34], [-6.95, 9.27, 30.86], [-5.73, 8.03, 30.41], [-8.97, 10.24, 29.96], [-5.27, 11.48, 29.44], [-5.02, 13.2, 29.01], [-6.29, 9.47, 28.59], [-8.42, 8.77, 27.79], [-7.25, 7.51, 27.68], [-4.43, 11.73, 27.22], [2.49, 4.13, 37.64], [-6.2, 12.82, 37.39], [1.59, 2.17, 36.82], [-0.74, 1.4, 36.6], [-9.46, 10.07, 36.15], [3.21, 4.37, 35.47], [0.91, 3.6, 35.05], [2.16, 2.37, 34.59], [-0.1, 1.61, 34.15], [-6.31, 12.78, 33.66], [-5.09, 11.53, 33.2], [1.59, 3.83, 32.75], [-0.67, 3.07, 32.28], [0.55, 1.83, 31.82], [-5.69, 12.98, 31.33], [1.98, 2.31, 30.86], [-6.73, 11.0, 30.39], [-0.05, 3.29, 29.96], [3.67, 4.51, 29.47], [-1.07, 1.3, 29.04], [-7.33, 12.44, 28.54], [0.46, 1.8, 27.79], [-8.33, 10.46, 27.64], [4.37, 4.76, 27.37], [1.49, 7.11, 37.64], [2.74, 5.87, 37.39], [0.59, 5.15, 36.82], [-1.73, 4.38, 36.6], [-0.53, 3.12, 36.15], [2.22, 7.35, 35.47], [-0.08, 6.58, 35.05], [1.17, 5.34, 34.59], [-1.09, 4.59, 34.15], [2.63, 5.83, 33.66], [3.85, 4.58, 33.2], [0.59, 6.81, 32.75], [-1.67, 6.06, 32.28], [-0.45, 4.8, 31.82], [3.24, 6.04, 31.35], [0.99, 5.28, 30.87], [2.21, 4.03, 30.41], [-1.03, 6.27, 29.97], [-2.29, 2.54, 29.47], [-2.05, 4.27, 29.01], [1.62, 5.49, 28.64], [-0.54, 4.78, 27.88], [0.58, 3.51, 27.66], [-1.59, 2.76, 27.27]], "largest_force_eV_per_A": 0.057}, "notes_on_the_results": {"warnings": ["The joined cell has rearranged, moving an atom of Te in BaTe by 1.2 Å, and another search could end elsewhere."]}, "run_times": ["structure search with the learned potential PET-MAD and D3 (168 atoms): 334 s on 16 vCPUs (AMD EPYC).", "r²SCAN+rVV10 potentials and edges of a bulk crystal in our DFT code (2 atoms): 9 s on 16 vCPUs (AMD EPYC).", "HSE06 band edges of a bulk crystal in our DFT code (2 atoms): 9 s on 16 vCPUs (AMD EPYC).", "r²SCAN+rVV10 relaxation of a slab in our DFT code, 5 runs (48 to 168 atoms): 20 to 715 s each on 16 vCPUs (AMD EPYC, Intel Xeon).", "r²SCAN+rVV10 single point of a slab in our DFT code, 5 runs (48 to 168 atoms): 34 to 460 s each on 16 vCPUs (AMD EPYC)."]}